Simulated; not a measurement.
{"formula": "YMnSi2", "space_group": "Cmcm", "property": "orbital make-up of the electronic states", "method": {"name": "r²SCAN, with Löwdin's projections of the states", "program": "our DFT code", "known_error": "In our tests on 61 crystals, our DFT code and VASP agreed within 0.05 eV on a centre and 1 point on a share nine times in ten, but another choice of orbitals often changes a share by 10 to 60% of itself, and typically moves a centre by 0.1 eV, or by 0.3 for an early metal's d and 0.7 for a metal's p."}, "notes": ["Our DFT code projects the states on free atoms' orbitals, made orthogonal by Löwdin's method, and our own script averages over energy, so counts and shares are approximate.", "A shell's centre is the mean energy of the middle 80% of its filled states, over all its element's atoms, and its marks are the means around their 10% and 90% points. Its count includes its share of the bonds, so a formally empty shell has one too.", "Energies are from the Fermi level, and states are counted down to −12 eV, or −17 for Y 4d and Si 3p. A shell may have gaps between its marks, so its centre is a mean and needn't be a level. Weight in a distant band can pull a mark far out, and the centre too.", "Densities of states are of both spins, and are converged to about 5%, except beside narrow peaks and in dips. Those at the Fermi level are averaged over about 0.1 eV, so beside a steep edge they take in its tail.", "The rest of the states lies in shells that aren't named, such as most elements' outer s, or in no orbital, as between the atoms. Most metals' empty p shells aren't projected on, so their neighbours' counts and shares take in part of that weight.", "The d shell of Y is wide enough to take in part of the neighbours' states, so its weight in the filled states and at the Fermi level can be too high.", "The remaining notes are on the crystal's structure and ground state.", "r²SCAN can give a metal moments that are too large, or that the real one lacks, and can choose the wrong order."], "caution": "The crystal's structure or ground state is in some doubt; see the notes after the results.", "structure": {"cell": {"a": 3.931, "b": 17.389, "c": 3.931}, "sites": [["Y", "4c", 0, 0.1007, 0.25], ["Mn", "4c", 0, 0.7494, 0.25], ["Si", "4c", 0, 0.3265, 0.25], ["Si", "4c", 0, 0.4644, 0.25]], "relaxed_in": "r²SCAN", "starting_structure": "a guess, made by putting other elements into another crystal's structure, and relaxing or resizing it with learned potentials"}, "values": {"filled_shells": {"Y 4d": {"electrons_per_atom": 2.3, "centre_eV": -2.96, "lower_mark_eV": -8.5, "upper_mark_eV": -0.6}, "Mn 3d": {"electrons_per_atom": 5.9, "centre_eV": -2.31, "lower_mark_eV": -4.3, "upper_mark_eV": -0.8}, "Si 3p": {"electrons_per_atom": 3.0, "centre_eV": -3.96, "lower_mark_eV": -7.7, "upper_mark_eV": -1.6}}, "states_at_the_fermi_level_per_eV_per_atom": 0.27, "mean_states_per_eV_per_atom_in_ranges_from_the_fermi_level": {"−1.5 to 0 eV": 0.49, "−0.3 to 0 eV": 0.22, "0 to 0.3 eV": 0.36, "0 to 1.5 eV": 0.59}, "shares_at_the_fermi_level_percent": {"Mn 3d": 40, "Y 4d": 30, "Si 3p": 18, "the rest": 12}, "states_at_the_fermi_level_per_eV_per_atom_of_its_element": {"Y 4d": 0.33, "Mn 3d": 0.43, "Si 3p": 0.1}}, "ground_state": {"method": "r²SCAN", "program": "our DFT code", "energy_above_hull_meV_per_atom": 0, "magnetic_order": "antiferromagnetic", "kind_of_order_is_decided_in_this_method": false}, "notes_on_the_results": {"notes": ["Within 1.5 eV of the Fermi level the density of states, per eV and atom and averaged over about 0.1 eV, is highest (0.83) at the upper end of that range. Within 1.5 eV of the Fermi level it is lowest (0.21) at −0.20 eV.", "The remaining notes are on the crystal's structure and ground state.", "The magnetic order is undecided, since the lowest states are too close to rank with confidence."]}, "run_times": {"this_property": ["Our DFT code, r²SCAN single point with density of states (16 atoms, 243 k-points, 1,156-point k-mesh for the density of states, spin-polarised): 37 s on 16 vCPUs (AMD EPYC)."]}}